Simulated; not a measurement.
{"reaction": "SiH2Cl2 + SiF2 → SiHCl2SiHF2", "what": "Insertion in the gas: SiF2 inserts into the Si–H bond.", "about": "One reaction of two uncharged molecules in the gas. The first is a precursor for atomic layer or chemical vapour deposition, a fragment of one or the product of its earlier exchanges, and the other a co-reactant, etchant, by-product or radical that it may meet. Such reactions run where doses overlap, and are only analogues of those on a surface. The reaction was listed by rule, so the same pair may react faster in another way, and its molecules may never have been made. Each is taken as a monomer, though some, such as BH3 and many of Al's, dimerise. Formulas show which atoms are joined, and no multiple bonds.", "method": {"program": "PySCF 2.15.1, in Gaussian basis sets with density fitting. Elements beyond Kr have scalar-relativistic core potentials, and lighter ones no relativity.", "search": "The learned potential OrbMol-v2 searched each molecule's shapes, conformers and spins. It sought the path from random guesses with the bonds half made, and by drawing the free molecules together, and followed each saddle down on both sides. Isomers of one complex are taken to interconvert freely.", "structures": "The lowest few forms of each molecule and the lowest path's saddles were relaxed in ωB97X-D3(BJ), in def2-TZVP with def2-SVP on C and H. So were that path's intermediates, and the reactants' complex and the deepest one where the potential binds them by over 34 kJ/mol, in one whole spin. That functional also gave the harmonic vibrations (by finite differences), the dipoles, the Mayer bond orders and the Hirshfeld charges, whose free atoms are spherical, spin-restricted Hartree–Fock ones.", "energies": "Single points on those structures in def2-TZVPD, with no counterpoise correction. ωB97M-V is the main method, and each molecule has the spin that is lowest in it. Open shells are unrestricted, and so is a singlet saddle, pair's complex or molecule with a partly filled d shell, where ωB97X-D3(BJ) finds that lower. Those states were tested for stability only in that functional, from which the others start. The d⁰ molecules of Cr, Ru and Os were tested too, unless a doubt says otherwise, but are taken as open shells only where all four functionals prefer that by 8 kJ/mol or more, since exact exchange favours it. Other singlet molecules are restricted and untested. r²SCAN has no exact exchange, and usually puts barriers too low. Spin–orbit coupling is left out, but for the levels of free O, OH and halogen atoms, which are from separate first-order PBE0 runs in our DFT code.", "CCSD(T)": "On restricted Hartree–Fock orbitals with a frozen core, in def2-TZVPP, plus MP2's change on going to def2-QZVPP. It isn't extrapolated to a complete basis. Transition metals' outer s and p shells, and the d shells of Ga to Br and In to I, are correlated in these valence bases with no counterpoise correction, which overbinds their saddles and complexes (by up to 26 kJ/mol, or 39%, in a few tests in MP2).", "thermal_terms": "Ideal gases at 1 bar, of rigid rotors with unscaled harmonic vibrations, each in one conformer. The entropy of modes under about 100 cm⁻¹ is damped by Grimme's formula. All the methods share these terms.", "rates": "Transition-state theory from the free reactants over each saddle, with Eckart's tunnelling. That is in series with their meeting, as hard spheres 5 Å across, and with the products' parting, by detailed balance with such a meeting (or for a single product, with its falling apart at kT/h). They're forward rates, in the limit of high pressure, with any complex in a steady state. An error of 10 kJ/mol changes one eightfold at 300 °C. The shared entropies' error can be tenfold too, and isn't in the spread."}, "known_errors": ["Against measurements on small molecules, ωB97M-V missed three of our five marks. Its reaction enthalpies are off by 7 kJ/mol on average (8%) in 27 cases with no transition metal, which passed, and by 20 (24%) in 14 with one, which missed. Its 16 rates of abstraction are off threefold on average, which passed. Its 12 other rates are off twentyfold, and their changes between like cases by 106%, which missed. The worst are its only two of transition metals: Ti(NMe2)4 with NH3 is ten million times too slow, for no known reason, and Fe(CO)4 with H2, which changes spin, 20,000 times too fast. Its 20 activation energies are off by 7 kJ/mol (42%), which missed. In that order CCSD(T), which lacks that Ti case, is off by 6%, 16%, elevenfold, eightfold and 21%. Four more cases have no calculated rate. Nearly all the rates are of silanes and germanes, and none is of Mo, W, Ru, Rh or Ir, nor of an exchange between centres, a silylation, an addition to an oxo or a transfer of O.", "In 47 random cases with a rate, most of them small, a separate search from other random starts gave one over ten times higher in 1 (2%), by 300,000 times, and over ten times lower in 2.", "DFT refines only the potential's lowest saddle for a stage, unless that fails. "], "molecules": {"SiH2Cl2": {"spin": "singlet", "reacting_bonds": ["Si–H 1.47 Å, order 0.94"], "charges_e": ["Si +0.35"], "dipole_D": 1.23, "symmetry_number": 2}, "SiF2": {"spin": "singlet", "dipole_D": 1.09, "symmetry_number": 2}, "SiHCl2SiHF2": {"spin": "singlet", "reacting_bonds": ["Si–Si 2.33 Å, order 0.90", "Si–H 1.48 Å, order 0.94"], "charges_e": ["Si +0.27", "Si +0.42"], "dipole_D": 0.33, "symmetry_number": 1}}, "the_parted_bond_in_the_product": "Si–H 3.22 Å, order 0.00", "reaction_enthalpy_at_298_K_kJ_mol": {"ωB97M-V": -97.8, "PW6B95-D3(BJ)": -113.5, "PBE0-D3(BJ)": -130.1, "r²SCAN-D4": -133.0, "CCSD(T)": -113.0, "range": "35.2 kJ/mol, 30% of their mean size", "signs": "agree"}, "of_which_zero_point_kJ_mol": 6.9, "reaction_entropy_at_298_K_J_mol_K": -157.0, "ωB97M-V_reaction_free_energy_at_1_bar_kJ_mol": {"100 °C": -38.6, "200 °C": -22.0, "300 °C": -5.6, "400 °C": 10.8}, "paths": [{"whole_spin": "singlet", "tries": 192, "path": "The lowest found. A lower one may exist.", "stages": [{"saddle_between": "the reactants' complex and the product, by descents in DFT", "imaginary_mode_cm-1": "418i", "enthalpy_over_the_free_reactants_at_298_K_kJ_mol": {"ωB97M-V": 119.4, "PW6B95-D3(BJ)": 99.2, "PBE0-D3(BJ)": 85.0, "r²SCAN-D4": 78.3, "CCSD(T)": 113.5, "range": "41.1 kJ/mol, 41% of their mean size", "signs": "agree"}, "of_which_zero_point_kJ_mol": 0.7, "entropy_at_298_K_J_mol_K": -159.9, "parting": ["Si–H 1.69 Å, order 0.49"], "forming": ["Si–Si 2.33 Å, order 0.87", "Si–H 1.84 Å, order 0.43"], "charge_on_the_first_reactants_atoms_e": -0.03, "structure_Å": "Cl 0.00 0.00 0.00; Si 1.24 -0.46 -1.58; H 2.64 -1.29 -2.05; H 2.06 0.77 -1.62; Cl 0.18 -0.69 -3.30; F 1.89 -3.71 -2.45; Si 1.79 -2.70 -1.22; F 2.99 -3.09 -0.25"}]}], "rates": {"°C": [100, 200, 300, 400], "log10_rate_constant_cm3_per_molecule_and_s": {"ωB97M-V": [-31.5, -27.9, -25.5, -23.7], "PW6B95-D3(BJ)": [-28.7, -25.6, -23.6, -22.2], "PBE0-D3(BJ)": [-26.7, -24.1, -22.3, -21.1], "r²SCAN-D4": [-25.7, -23.3, -21.7, -20.5], "CCSD(T)": [-30.7, -27.2, -24.9, -23.3], "range": [5.8, 4.6, 3.8, 3.2]}, "ωB97M-V_log10_chance_per_collision": [-22.0, -18.5, -16.1, -14.4], "ωB97M-V_limited_at_300_°C_by": "a saddle", "ωB97M-V_tunnelling_factor_at_the_highest_saddle": [1.1, 1.1, 1.0, 1.0]}, "doubts": ["A single product has to lose its energy in collisions, so at a reactor's low pressure the rate can be far lower, or the product may fall apart in another way."], "run_times": ["search over shapes, conformers and spins, with the learned potential OrbMol-v2, 3 runs (3 to 8 atoms): 10 to 28 s each on 4 vCPUs (AMD EPYC, Intel Xeon).", "ωB97X-D3(BJ) relaxations and vibrations, and single points in four functionals, in PySCF, 2 runs (3 to 5 atoms): 40 to 66 s each on 4 vCPUs (AMD EPYC).", "ωB97X-D3(BJ) relaxations and vibrations, and single points in four functionals, in PySCF (8 atoms): 300 s on 8 vCPUs (Intel Xeon).", "search for a reaction's path, with the learned potential OrbMol-v2, 2 runs (8 atoms): 142 to 230 s each on 16 vCPUs (AMD EPYC).", "ωB97X-D3(BJ) saddle search and vibrations, and single points in four functionals, in PySCF (8 atoms): 585 s on 8 vCPUs (AMD EPYC).", "CCSD(T) in a triple-zeta basis, and MP2 in that and a quadruple-zeta one, in PySCF, 2 runs (8 atoms): 612 to 817 s each on 8 vCPUs (AMD EPYC, Intel Xeon).", "CCSD(T) in a triple-zeta basis, and MP2 in that and a quadruple-zeta one, in PySCF, 2 runs (3 to 5 atoms): 43 to 63 s each on 4 vCPUs (AMD EPYC)."]}